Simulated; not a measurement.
{"series": "Adsorption of compounds of Mo on amorphous SiO₂ with 4.1 Si–CH₃ per nm², beyond DFT", "what_changes": "the ligands", "about": "These values are gathered from the members' own records, and the series may have further members that aren't given here. A pair of members is compared in the methods that have both. The methods disagree on it if two put it in opposite orders, each by more than any stated margin, and it's otherwise too close to tell if one is within that margin. Signs are counted likewise. A percentage is null where the mean size is within the margin. Agreement between methods doesn't show that they're right.", "quantities": [{"quantity": "adsorption energy, in eV", "methods_and_checks": ["Plane-wave PAW DFT, with one adsorbate in a periodic slab's cell. A learned potential proposed the poses, r²SCAN+rVV10 relaxed the best, and the other functionals took its lowest structure, which they relaxed again on metals and left as it was elsewhere, so another form may be lower in them. Each value is for the lowest structure found in which the adsorbate stays whole, counted from the clean slab and the free adsorbate, and is negative for binding. A member that reacted in every start, or in effect in its lowest structure, is missing. Reactions weren't searched for and no barrier was calculated, so a member with no remark on a lower product may be only metastable too. Members can also differ in their cell, as each one's coverage shows, and unlike surfaces in their slab's thickness and in how fully they're ended. The methods beyond DFT are single points on r²SCAN+rVV10's structures. The RPA takes the whole slab and PBEsol's orbitals, and rSE adds renormalised single excitations. A CCSD(T)-corrected value is RPA+rSE's on the slab, or failing that r²SCAN+rVV10's, plus CCSD(T)'s difference from it on a capped cluster."], "members": [{"member": "MoOCl4", "note": "0.7 per nm²; no bond to the surface, reaching below the outermost atoms; in r²SCAN+rVV10 its class is unchecked against measurements; in CCSD(T) its class is unchecked against measurements", "CCSD(T)-corrected": -0.54, "RPA+rSE": -0.56, "RPA": -0.43, "r²SCAN+rVV10": -0.54, "rev-vdW-DF2": -0.5, "RPBE-D3": -0.61, "HSE06-D3": -0.75, "ωB97M-V": -0.59}, {"member": "Mo(CO)6", "note": "0.7 per nm²; no bond to the surface, reaching below the outermost atoms; in r²SCAN+rVV10 its class is unchecked against measurements; in CCSD(T) its class is unchecked against measurements", "CCSD(T)-corrected": -0.52, "RPA+rSE": -0.53, "RPA": -0.45, "r²SCAN+rVV10": -0.55, "rev-vdW-DF2": -0.46, "RPBE-D3": -0.56, "HSE06-D3": -0.66, "ωB97M-V": -0.59}], "agreement": {"margin": 0.05, "all methods": {"on_each_member's_sign": {"agree": 2, "disagree": 0}, "on_each_pair's_order": {"agree": 0, "disagree": 0, "too_close_to_tell": 1}}, "RPA+rSE against CCSD(T)-corrected": {"on_each_member's_sign": {"agree": 2, "disagree": 0}, "on_each_pair's_order": {"agree": 0, "disagree": 0, "too_close_to_tell": 1}, "mean_difference": -0.015, "mean_absolute_difference_as_percent_of_the_mean_size": 2.8, "mean_absolute_difference_in_changes_between_members_as_percent_of_their_mean_size": null}, "RPA against CCSD(T)-corrected": {"on_each_member's_sign": {"agree": 2, "disagree": 0}, "on_each_pair's_order": {"agree": 0, "disagree": 0, "too_close_to_tell": 1}, "mean_difference": 0.09, "mean_absolute_difference_as_percent_of_the_mean_size": 17.0, "mean_absolute_difference_in_changes_between_members_as_percent_of_their_mean_size": null}, "r²SCAN+rVV10 against CCSD(T)-corrected": {"on_each_member's_sign": {"agree": 2, "disagree": 0}, "on_each_pair's_order": {"agree": 0, "disagree": 0, "too_close_to_tell": 1}, "mean_difference": -0.015, "mean_absolute_difference_as_percent_of_the_mean_size": 2.8, "mean_absolute_difference_in_changes_between_members_as_percent_of_their_mean_size": null}, "rev-vdW-DF2 against CCSD(T)-corrected": {"on_each_member's_sign": {"agree": 2, "disagree": 0}, "on_each_pair's_order": {"agree": 0, "disagree": 0, "too_close_to_tell": 1}, "mean_difference": 0.05, "mean_absolute_difference_as_percent_of_the_mean_size": 9.4, "mean_absolute_difference_in_changes_between_members_as_percent_of_their_mean_size": null}, "RPBE-D3 against CCSD(T)-corrected": {"on_each_member's_sign": {"agree": 2, "disagree": 0}, "on_each_pair's_order": {"agree": 0, "disagree": 0, "too_close_to_tell": 1}, "mean_difference": -0.055, "mean_absolute_difference_as_percent_of_the_mean_size": 10.4, "mean_absolute_difference_in_changes_between_members_as_percent_of_their_mean_size": null}, "HSE06-D3 against CCSD(T)-corrected": {"on_each_member's_sign": {"agree": 2, "disagree": 0}, "on_each_pair's_order": {"agree": 0, "disagree": 0, "too_close_to_tell": 1}, "mean_difference": -0.175, "mean_absolute_difference_as_percent_of_the_mean_size": 33.0, "mean_absolute_difference_in_changes_between_members_as_percent_of_their_mean_size": null}, "ωB97M-V against CCSD(T)-corrected": {"on_each_member's_sign": {"agree": 2, "disagree": 0}, "on_each_pair's_order": {"agree": 0, "disagree": 0, "too_close_to_tell": 1}, "mean_difference": -0.06, "mean_absolute_difference_as_percent_of_the_mean_size": 11.3, "mean_absolute_difference_in_changes_between_members_as_percent_of_their_mean_size": null}}}]}